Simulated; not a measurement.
{"series": "Guests at the Σ3 (112)[1-10] symmetric tilt boundary of Al (fcc)", "what_changes": "the guest", "about": "These values are gathered from the members' own records, and the series may have further members that aren't given here. A pair of members is compared in the methods that have both. The methods disagree on it if two put it in opposite orders, each by more than any stated margin, and it's otherwise too close to tell if one is within that margin. Signs are counted likewise. A percentage is null where the mean size is within the margin. Agreement between methods doesn't show that they're right.", "quantities": [{"quantity": "segregation energy, in eV: the guest's lowest form at the boundary less its lowest in the bulk, so negative where it's bound", "methods_and_checks": ["r²SCAN relaxations, from a learned potential's search, with the other methods as single points on those structures, scaled to their own lattices. They're at 0 K, with one guest in a small periodic cell. In our tests on 14 cases in metals, twice the area moved the lowest segregation energy by 0.04 eV on average (6% of the mean size, and at most 0.20 eV), and the change in the work of separation by 0.05 eV on average (5% of the mean size, and at most 0.39 eV). Harder searches on other potentials found a form over 0.05 eV lower, in the bulk or at the boundary, in none of 40 random cases, and on the faces in 1 of 40. This sort missed its lab check, of segregation energies in metals. Differences between guests' enthalpies in one metal were off by 0.43 eV, or 139% of their measured size. The median of three of our higher-energy boundaries stood for a polycrystal. Ours is the lowest site's energy at 0 K, while a measurement is made hot, and averages over many sites."], "members": [{"member": "H", "r²SCAN": -0.34, "PBEsol": -0.25, "RPBE": -0.26}, {"member": "O", "r²SCAN": -0.24, "PBEsol": -0.12, "RPBE": -0.14}, {"member": "F", "r²SCAN": -0.53, "PBEsol": -0.45, "RPBE": -0.47}, {"member": "Mg", "r²SCAN": -0.23, "PBEsol": -0.21, "RPBE": -0.21}, {"member": "Si", "r²SCAN": -0.22, "PBEsol": -0.18, "RPBE": -0.17}, {"member": "Ti", "note": "In our tests transition metals in aluminium still felt their images in cells of this size, so the values may be off by about 0.1 eV, which can be all of a weak binding.", "r²SCAN": -0.19, "PBEsol": -0.12, "RPBE": -0.12}, {"member": "Ni", "note": "In our tests transition metals in aluminium still felt their images in cells of this size, so the values may be off by about 0.1 eV, which can be all of a weak binding.", "r²SCAN": -0.65, "PBEsol": -0.67, "RPBE": -0.56}, {"member": "Cu", "r²SCAN": -0.24, "PBEsol": -0.26, "RPBE": -0.2}, {"member": "Ga", "r²SCAN": -0.18, "PBEsol": -0.12, "RPBE": -0.13}, {"member": "Zr", "note": "In our tests transition metals in aluminium still felt their images in cells of this size, so the values may be off by about 0.1 eV, which can be all of a weak binding.", "r²SCAN": -0.6, "PBEsol": -0.48, "RPBE": -0.45}], "agreement": {"margin": 0.05, "all methods": {"on_each_member's_sign": {"agree": 10, "disagree": 0}, "on_each_pair's_order": {"agree": 27, "disagree": 0, "too_close_to_tell": 18}}, "PBEsol against r²SCAN": {"on_each_member's_sign": {"agree": 10, "disagree": 0}, "on_each_pair's_order": {"agree": 27, "disagree": 0, "too_close_to_tell": 18}, "mean_difference": 0.056, "mean_absolute_difference_as_percent_of_the_mean_size": 18.7, "mean_absolute_difference_in_changes_between_members_as_percent_of_their_mean_size": 30.3}, "RPBE against r²SCAN": {"on_each_member's_sign": {"agree": 10, "disagree": 0}, "on_each_pair's_order": {"agree": 28, "disagree": 0, "too_close_to_tell": 17}, "mean_difference": 0.071, "mean_absolute_difference_as_percent_of_the_mean_size": 20.8, "mean_absolute_difference_in_changes_between_members_as_percent_of_their_mean_size": 21.0}}}, {"quantity": "change in the ideal work of separation, in eV for each guest, when the boundary is parted into two free faces, with the guest in its lowest form on or just under either face", "methods_and_checks": ["r²SCAN relaxations, from a learned potential's search, with the other methods as single points on those structures, scaled to their own lattices. They're at 0 K, with one guest in a small periodic cell. In our tests on 14 cases in metals, twice the area moved the lowest segregation energy by 0.04 eV on average (6% of the mean size, and at most 0.20 eV), and the change in the work of separation by 0.05 eV on average (5% of the mean size, and at most 0.39 eV). Harder searches on other potentials found a form over 0.05 eV lower, in the bulk or at the boundary, in none of 40 random cases, and on the faces in 1 of 40. This sort passed its lab check, of the sign of a guest's effect on cohesion in metals. Most of those measurements are loose, and the size of the change is unchecked."], "members": [{"member": "H", "r²SCAN": -0.48, "PBEsol": -0.42, "RPBE": -0.48}, {"member": "O", "r²SCAN": -0.6, "PBEsol": -0.6, "RPBE": -0.68}, {"member": "F", "r²SCAN": -1.45, "PBEsol": -1.48, "RPBE": -1.44}, {"member": "Mg", "r²SCAN": -0.17, "PBEsol": -0.17, "RPBE": -0.11}, {"member": "Si", "r²SCAN": -0.23, "PBEsol": -0.04, "RPBE": -0.18}, {"member": "Ti", "note": "In our tests transition metals in aluminium still felt their images in cells of this size, so the values may be off by about 0.1 eV, which can be all of a weak binding.", "r²SCAN": 0.39, "PBEsol": 0.37, "RPBE": 0.37}, {"member": "Ni", "note": "In our tests transition metals in aluminium still felt their images in cells of this size, so the values may be off by about 0.1 eV, which can be all of a weak binding.", "r²SCAN": 0.63, "PBEsol": 0.6, "RPBE": 0.5}, {"member": "Cu", "r²SCAN": 0.19, "PBEsol": 0.22, "RPBE": 0.15}, {"member": "Ga", "r²SCAN": -0.27, "PBEsol": -0.26, "RPBE": -0.33}, {"member": "Zr", "note": "In our tests transition metals in aluminium still felt their images in cells of this size, so the values may be off by about 0.1 eV, which can be all of a weak binding.", "r²SCAN": 0.69, "PBEsol": 0.76, "RPBE": 0.69}], "agreement": {"margin": 0.05, "all methods": {"on_each_member's_sign": {"agree": 9, "disagree": 0, "too_close_to_tell": 1}, "on_each_pair's_order": {"agree": 43, "disagree": 1, "too_close_to_tell": 1}}, "PBEsol against r²SCAN": {"on_each_member's_sign": {"agree": 9, "disagree": 0, "too_close_to_tell": 1}, "on_each_pair's_order": {"agree": 43, "disagree": 1, "too_close_to_tell": 1}, "mean_difference": 0.028, "mean_absolute_difference_as_percent_of_the_mean_size": 8.6, "mean_absolute_difference_in_changes_between_members_as_percent_of_their_mean_size": 9.4}, "RPBE against r²SCAN": {"on_each_member's_sign": {"agree": 10, "disagree": 0}, "on_each_pair's_order": {"agree": 44, "disagree": 0, "too_close_to_tell": 1}, "mean_difference": -0.021, "mean_absolute_difference_as_percent_of_the_mean_size": 8.8, "mean_absolute_difference_in_changes_between_members_as_percent_of_their_mean_size": 9.2}}}]}